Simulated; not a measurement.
{"formula": "Y2Ir4AlSn3", "space_group": "P-4m2", "property": "orbital make-up of the electronic states", "method": {"name": "r²SCAN, with Löwdin's projections of the states", "program": "our DFT code", "known_error": "In our tests on 61 crystals, our DFT code and VASP agreed within 0.05 eV on a centre and 1 point on a share nine times in ten, but another choice of orbitals often changes a share by 10 to 60% of itself, and typically moves a centre by 0.1 eV, or by 0.3 for an early metal's d and 0.7 for a metal's p."}, "notes": ["Our DFT code projects the states on free atoms' orbitals, made orthogonal by Löwdin's method, and our own script averages over energy, so counts and shares are approximate.", "A shell's centre is the mean energy of the middle 80% of its filled states, over all its element's atoms, and its marks are the means around their 10% and 90% points. Its count includes its share of the bonds, so a formally empty shell has one too.", "Energies are from the Fermi level, and states are counted down to −12 eV, or −17 for Y 4d, Al 3p, Sn 5s and Sn 5p. A shell may have gaps between its marks, so its centre is a mean and needn't be a level. Weight in a distant band can pull a mark far out, and the centre too.", "Densities of states are of both spins, and are converged to about 5%, except beside narrow peaks and in dips. Those at the Fermi level are averaged over about 0.1 eV, so beside a steep edge they take in its tail.", "The rest of the states lies in shells that aren't named, such as most elements' outer s, or in no orbital, as between the atoms. Most metals' empty p shells aren't projected on, so their neighbours' counts and shares take in part of that weight.", "The d shell of Y is wide enough to take in part of the neighbours' states, so its weight in the filled states and at the Fermi level can be too high.", "These states are calculated without spin–orbit coupling, which would split Ir 5d and Sn 5p."], "values": {"filled_shells": {"Y 4d": {"electrons_per_atom": 1.9, "centre_eV": -2.59, "lower_mark_eV": -6.9, "upper_mark_eV": -0.3}, "Ir 5d": {"electrons_per_atom": 8.2, "centre_eV": -2.68, "lower_mark_eV": -4.7, "upper_mark_eV": -1.1}, "Al 3p": {"electrons_per_atom": 2.1, "centre_eV": -3.71, "lower_mark_eV": -8.4, "upper_mark_eV": -0.5}, "Sn 5s": {"electrons_per_atom": 1.3, "centre_eV": -8.45, "lower_mark_eV": -9.9, "upper_mark_eV": -3.6}, "Sn 5p": {"electrons_per_atom": 2.8, "centre_eV": -3.8, "lower_mark_eV": -6.1, "upper_mark_eV": -0.9}}, "states_at_the_fermi_level_per_eV_per_atom": 0.62, "mean_states_per_eV_per_atom_in_ranges_from_the_fermi_level": {"−1.5 to 0 eV": 0.58, "−0.3 to 0 eV": 0.59, "0 to 0.3 eV": 0.57, "0 to 1.5 eV": 0.47}, "shares_at_the_fermi_level_percent": {"Ir 5d": 33, "Y 4d": 28, "Sn 5p": 20, "Al 3p": 9, "Sn 5s": 2, "the rest": 8}, "states_at_the_fermi_level_per_eV_per_atom_of_its_element": {"Y 4d": 0.86, "Ir 5d": 0.52, "Al 3p": 0.58, "Sn 5s": 0.037, "Sn 5p": 0.4}}, "structure": {"cell": {"a": 4.286, "c": 11.014}, "sites": [["Y", "2g", 0, 0.5, 0.2503], ["Ir", "1a", 0, 0, 0], ["Ir", "1b", 0.5, 0.5, 0], ["Ir", "2g", 0, 0.5, 0.6326], ["Al", "1c", 0.5, 0.5, 0.5], ["Sn", "1d", 0, 0, 0.5], ["Sn", "2g", 0, 0.5, 0.8656]], "relaxed_in": "r²SCAN", "starting_structure": "a guess, made by putting other elements into a known structure and scaling its cell"}, "ground_state": {"method": "r²SCAN", "program": "our DFT code", "energy_above_hull_meV_per_atom": 161, "magnetic_order": "none"}, "notes_on_the_results": {"notes": ["Within 1.5 eV of the Fermi level the density of states, per eV and atom and averaged over about 0.1 eV, is highest (0.81) at the lower end of that range. Within 1.5 eV of the Fermi level it is lowest (0.35) at +0.45 eV."]}, "run_times": {"this_property": ["Our DFT code, r²SCAN single point with density of states (10 atoms, 256 k-points, 1,350-point k-mesh for the density of states): 29 s on 16 vCPUs (AMD EPYC)."]}}